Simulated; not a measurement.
{"material": "amorphous Si₈₅La₁₅ oxide", "family": "silicate, aluminate and oxynitride glasses", "design": {"Al": 0, "Mg": 0, "Sr": 0, "La": 15, "Y": 0, "Sc": 0, "Ta": 0, "Ti": 0, "nitrogen": 0}, "nominal_atomic_percent": {"Si": 29.06, "La": 5.13, "O": 65.81}, "method": "One small cell of this glass, which a learned potential quenched from the melt. r²SCAN in the DFT code relaxed the atoms without spin, in a cell whose volume the potential had set, and HSE06 was run on the result. A gap lies between a cell's highest filled and lowest empty levels at Γ, so tail and defect states count. The formation energy is from the elements' crystals and O₂ and N₂ molecules, with no correction. The quench is many orders of magnitude faster than any real melt's, and the glass has no hydrogen or pores, so a deposited film may be denser or lighter. This composition may crystallise or unmix when it is really melted.", "check_against_measurements": "None of these values has been checked against measurements.", "atoms_in_the_cell": {"La": 4, "O": 52, "Si": 23}, "shows_crystalline_order": false, "formation_energy_ev_per_atom": -3.026, "r2scan_gap_ev": 4.815, "hse06_gap_ev": 5.904, "relaxation": {"converged": true, "steps": 12, "energy_change_ev": -0.13, "largest_force_left_ev_per_angstrom": 0.037}, "structure_from_the_learned_potential": {"cubic_cell_side_angstrom": 10.651, "positions_angstrom": {"La": [[9.419, 1.675, 2.878], [8.546, 1.37, 9.528], [10.508, 2.576, 6.396], [2.582, 5.319, 7.651]], "O": [[7.094, 9.719, 10.117], [0.701, 5.489, 3.782], [6.017, 3.698, 4.13], [8.811, 3.269, 8.035], [2.56, 7.481, 8.229], [0.538, 9.024, 7.417], [9.821, 0.266, 5.994], [0.785, 2.508, 4.025], [1.848, 7.127, 5.351], [4.397, 7.573, 4.88], [9.982, 4.277, 1.967], [6.458, 6.011, 0.553], [8.844, 9.604, 8.317], [7.724, 0.32, 3.052], [5.284, 1.39, 3.179], [4.298, 3.959, 7.182], [0.022, 3.148, 10.337], [8.553, 2.865, 4.811], [9.594, 8.782, 0.162], [8.056, 5.261, 3.948], [8.95, 5.265, 10.452], [9.716, 7.013, 5.153], [5.71, 10.059, 1.618], [2.902, 9.291, 6.271], [1.187, 5.956, 1.294], [5.385, 7.339, 2.539], [7.894, 7.335, 9.372], [0.559, 5.101, 6.364], [3.979, 1.443, 8.043], [4.98, 8.092, 0.06], [2.268, 0.947, 2.646], [7.192, 4.544, 6.322], [6.371, 2.557, 8.015], [2.311, 3.62, 1.982], [10.473, 0.902, 8.332], [8.315, 2.798, 0.697], [2.335, 4.37, 10.156], [2.472, 10.083, 8.751], [6.888, 4.992, 8.846], [2.501, 9.081, 3.61], [5.188, 1.836, 5.794], [9.938, 0.607, 0.646], [7.267, 7.648, 4.282], [1.53, 9.561, 1.017], [4.597, 0.041, 10.083], [1.44, 3.207, 8.09], [3.421, 2.891, 4.168], [2.382, 1.695, 10.119], [5.646, 9.615, 4.1], [3.844, 5.797, 1.088], [9.471, 6.865, 2.569], [0.025, 9.989, 2.741]], "Si": [[5.557, 9.616, 0.111], [2.464, 4.948, 1.043], [10.534, 9.825, 1.021], [5.129, 6.797, 1.061], [7.462, 4.042, 4.795], [0.492, 6.209, 5.218], [1.709, 10.07, 2.597], [7.525, 5.897, 9.999], [10.636, 5.72, 2.371], [4.893, 2.485, 7.256], [6.163, 0.051, 3.008], [8.409, 8.807, 9.67], [3.335, 0.658, 9.276], [9.449, 3.9, 0.478], [10.122, 10.243, 7.409], [8.59, 6.772, 3.985], [1.509, 2.996, 9.67], [2.144, 8.924, 7.701], [2.174, 2.512, 3.204], [2.932, 8.301, 4.994], [5.7, 8.009, 3.97], [7.344, 3.877, 7.778], [4.973, 2.466, 4.319]]}}, "structure_relaxed_by_dft": {"cubic_cell_side_angstrom": 10.651, "positions_angstrom": {"La": [[9.367, 1.6, 2.931], [8.505, 1.353, 9.563], [10.485, 2.589, 6.422], [2.581, 5.336, 7.683]], "O": [[7.088, 9.69, 10.234], [0.697, 5.446, 3.832], [5.995, 3.765, 4.135], [8.784, 3.235, 8.085], [2.535, 7.526, 8.172], [0.477, 9.046, 7.374], [9.747, 0.29, 5.983], [0.791, 2.475, 4.045], [1.885, 7.129, 5.324], [4.431, 7.631, 4.871], [10.003, 4.239, 2.009], [6.478, 5.968, 0.589], [8.801, 9.625, 8.363], [7.677, 0.204, 2.665], [5.371, 1.437, 3.197], [4.317, 4.008, 7.152], [0.062, 3.159, 10.373], [8.481, 2.791, 4.801], [9.618, 8.805, 0.175], [8.131, 5.233, 4.025], [8.98, 5.26, 10.497], [9.758, 7.041, 5.171], [5.391, 10.112, 1.565], [2.845, 9.334, 6.216], [1.214, 5.937, 1.348], [5.432, 7.365, 2.524], [7.905, 7.332, 9.428], [0.586, 5.135, 6.405], [3.904, 1.502, 7.974], [4.985, 8.035, 0.03], [2.313, 0.937, 2.652], [7.193, 4.504, 6.354], [6.331, 2.574, 8.084], [2.333, 3.608, 2.026], [10.414, 0.919, 8.316], [8.325, 2.799, 0.719], [2.374, 4.354, 10.192], [2.376, 10.14, 8.68], [6.905, 5.0, 8.877], [2.522, 9.066, 3.563], [5.261, 1.885, 5.809], [9.983, 0.65, 0.639], [7.286, 7.63, 4.299], [1.554, 9.588, 0.986], [4.619, 10.618, 9.875], [1.448, 3.216, 8.111], [3.436, 2.854, 4.199], [2.409, 1.681, 10.112], [5.719, 9.637, 4.035], [3.86, 5.784, 1.124], [9.49, 6.829, 2.601], [0.053, 10.008, 2.719]], "Si": [[5.497, 9.582, 0.077], [2.483, 4.924, 1.08], [10.561, 9.867, 1.001], [5.151, 6.775, 1.065], [7.448, 4.019, 4.826], [0.525, 6.22, 5.242], [1.737, 10.075, 2.571], [7.556, 5.882, 10.04], [0.003, 5.68, 2.413], [4.892, 2.533, 7.254], [6.119, 0.051, 2.88], [8.402, 8.812, 9.717], [3.313, 0.658, 9.197], [9.478, 3.879, 0.515], [10.06, 10.265, 7.393], [8.623, 6.758, 4.03], [1.534, 2.989, 9.682], [2.085, 8.949, 7.639], [2.18, 2.485, 3.242], [2.944, 8.321, 4.966], [5.737, 8.034, 3.957], [7.331, 3.862, 7.818], [5.005, 2.494, 4.339]]}}, "run_times": ["a learned potential's quench at 7 K/ps in LAMMPS, 4 melts to a run, 4 runs (398 to 400 atoms): 3,167 to 3,330 s each on 4 vCPUs (Intel Xeon).", "a learned potential's quench of 6 small cells in LAMMPS (79 atoms): 201 s on 4 vCPUs (AMD EPYC).", "r²SCAN relaxation, 6 runs (79 atoms): 29 to 82 s each on 16 vCPUs (AMD EPYC, Intel Xeon).", "r²SCAN single point, 6 runs (79 atoms): 8 to 13 s each on 16 vCPUs (AMD EPYC, Intel Xeon).", "HSE06 single point, 6 runs (79 atoms): 14 to 35 s each on 16 vCPUs (AMD EPYC, Intel Xeon)."]}